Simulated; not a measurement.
{"formula": "Ca5Ti2N6", "space_group": "P-1", "property": "effective masses", "method": {"name": "r²SCAN without spin–orbit coupling or phonons, as the bare bands' conductivity masses, averaged over each edge's carriers at 300 K", "program": "The DFT code and BoltzTraP2 26.3.1", "known_error": "We have no test on bands as narrow as its holes', whose masses depend strongly on the functional, and whose real carriers often hop as small polarons, while in our tests the electrons' masses of 12 semiconductors were 8% off HSE06's."}, "notes": ["A carrier's mass is the harmonic mean over directions.", "The distance to the next band is the least at one k-point, among the states within 0.1 eV of the edge.", "Coordinates of k are in the reciprocal axes of the conventional cell.", "The remaining notes are on the crystal's structure and ground state.", "The gap in r²SCAN is typically 20 to 30% too narrow, by our tests."], "caution": "The crystal's structure or ground state is in some doubt; see the notes after the results.", "values": {"electron_mass_mₑ": 0.81, "electron_masses_by_direction_mₑ": {"at 23° from the normal to the ab plane": 0.57, "at 16° from [1−10]": 1.0, "at 23° from [110]": 1.1}, "electron_density_of_states_mass_mₑ": 0.81, "effective_density_of_conduction_states_at_300_K_per_cm3": 1.8e+19, "conduction_bottom_at": "Γ", "distance_to_the_next_conduction_band_eV": 0.32, "hole_mass_mₑ": 3.8, "hole_masses_by_direction_mₑ": {"at 12° from [1−1−1]": 2.2, "at 20° from the normal to the bc plane": 4.4, "at 18° from [01−1]": 8.5}, "hole_density_of_states_mass_mₑ": 5.0, "effective_density_of_valence_states_at_300_K_per_cm3": 2.8e+20, "valence_top_at": "near k = (0.5, −0.26, 0.2)", "distance_to_the_next_valence_band_eV": 0.04}, "structure": {"cell": {"a": 6.005, "b": 8.882, "c": 8.777, "alpha": 108.3, "beta": 109.64, "gamma": 102.81}, "sites": [["Ca", "2i", -0.0624, 0.0141, 0.1731], ["Ca", "2i", 0.0436, 0.4226, 0.3174], ["Ca", "2i", 0.1923, 0.3974, 0.9569], ["Ca", "2i", 0.2049, 0.8843, 0.476], ["Ca", "2i", 0.3732, 0.8711, 0.1082], ["Ti", "2i", 0.4227, 0.2954, 0.6308], ["Ti", "2i", 0.5316, 0.7291, 0.7334], ["N", "2i", 0.2417, 0.1656, 0.714], ["N", "2i", 0.136, 0.2185, 0.0889], ["N", "2i", 0.3368, 0.837, 0.8136], ["N", "2i", 0.3092, 0.4865, 0.626], ["N", "2i", 0.2237, 0.6462, 0.2175], ["N", "2i", 0.3734, 0.1361, 0.3989]], "relaxed_in": "r²SCAN", "starting_structure": "a guess, made by putting other elements into another crystal's structure, and relaxing or resizing it with learned potentials"}, "ground_state": {"method": "r²SCAN", "program": "dft", "energy_above_hull_meV_per_atom": 10, "magnetic_order": "none"}, "notes_on_the_results": {"notes": ["The remaining notes are on the crystal's structure and ground state.", "The crystal's relaxation moved far from the starting structure."]}, "run_times": {"this_property": ["r²SCAN single point with band energies, 6 runs (26 atoms, 36 k-points): from 10 s (bands at 1 k-point) to 62 s (bands at 320 k-points) on 16 vCPUs, summing to 3.2 min.", "BoltzTraP2, band interpolation and Boltzmann transport (26 atoms, 8 bands, 593 irreducible k-points): 8 s on 4 vCPUs (AMD EPYC).", "Together these used 52 vCPU-minutes."]}}